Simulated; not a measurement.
{"subject": "Segregation of O to the Σ11 (113)[1-10] symmetric tilt boundary of Cu (fcc)", "series": ["Guests at the Σ11 (113)[1-10] symmetric tilt boundary of Cu (fcc), in which the guest changes", "O at the grain boundaries of Cu (fcc), in which the boundary changes", "O at the Σ11 (113)[1-10] symmetric tilt boundary of fcc metals, in which the host changes"], "method": "Plane-wave PAW r²SCAN, at a cutoff of 540 eV, with no spin–orbit coupling, zero-point energy or entropy. The periodic cell has 176 sites and one guest for every 0.85 nm² of the boundary, 9.8 Å from its images. Its size is fixed, and its second boundary, whose atoms are held, is 12.0 Å away. The learned potential PET-MAD proposed forms at the boundary from 47 starts. r²SCAN relaxed 6 of those forms, mostly the likeliest to be lowest. The perfect crystal, in a cell of 108 sites, was searched likewise. The starts had the guest both on sites and in holes, and an atom that it replaces goes to the perfect crystal. A guest beside a vacancy wasn't tried, and a large one may lie lower there. Relaxations ran to 0.015 eV/Å, looser than the program's default, on 4 k-points with a Gaussian smearing of 0.25 eV. Each energy is a single point on 30 k-points, at a smearing of 0.15 eV, with a search for lower electronic states, extrapolated to no smearing. In those the program solves a few k-points and interpolates to the rest, which isn't its default, and the search's trials take a coarser mesh. The other cells' meshes are about as dense. The other methods are such single points on r²SCAN's lowest structures, scaled to their own volume of Cu: PBEsol (510 eV, lengths × 0.9964) and RPBE (510 eV, lengths × 1.0269). Neighbours are an element's atoms up to 1.25 times as far as its nearest. A segregation energy is a form's energy less that of the guest's lowest form in the perfect crystal, so a negative one means that the boundary binds it. Whether the guest would dissolve or precipitate isn't tested.", "known_errors": "In our tests on 14 cases in metals, twice the area moved the lowest segregation energy by 0.04 eV on average (6% of the mean size, and at most 0.20 eV), and the change in the work of separation by 0.05 eV on average (5% of the mean size, and at most 0.39 eV). Harder searches on other potentials found a form over 0.05 eV lower, in the bulk or at the boundary, in none of 40 random cases, and on the faces in 1 of 40.", "lab_check": "This sort missed its lab check, of segregation energies in metals. Differences between guests' enthalpies in one metal were off by 0.43 eV, or 139% of their measured size. The median of three of our higher-energy boundaries stood for a polycrystal. Ours is the lowest site's energy at 0 K, while a measurement is made hot, and averages over many sites.", "clean_boundary": {"method": "r²SCAN", "crystal": "fcc", "sigma": 11, "disorientation_deg": 50.48, "energy_J_m2": 0.348, "excess_volume_A": 0.14, "work_of_separation_J_m2": 3.36, "roomiest_hole_radius_A": 1.92, "roomiest_hole_radius_in_the_bulk_A": 1.79, "repeat_in_coincidence_cells": 1, "found_by": "A search of 2,376 trials on interatomic potentials, ranked by the learned PET-MAD, varied the grains' slide, the boundary's number of atoms and its repeat, at the crystal's composition. r²SCAN relaxed the lowest candidates, and this is the lowest of those that ended soundly, or the simplest that ties with it."}, "in_the_perfect_crystal": [{"form": "interstitial", "r²SCAN": {"nearest_site_of_the_clean_cell_A": 1.79, "guest_to_neighbours_A": {"Cu": [1.96, 1.96, 1.96, 1.96, 1.97, 1.97]}, "guest_Voronoi_volume_A3": 7.6, "largest_move_of_the_host_A": 0.18, "guest_Bader_charge_e": -1.17}}, {"form": "in place of Cu", "r²SCAN": {"site_without_the_guest": {"neighbours": "12 Cu at a mean 2.53 Å", "Voronoi_volume_A3": 11.4}, "guest_off_that_site_A": 0.98, "guest_to_neighbours_A": {"Cu": [2.0, 2.0, 2.0, 2.01]}, "guest_Voronoi_volume_A3": 10.8, "largest_move_of_the_host_A": 0.07, "guest_Bader_charge_e": -1.06, "above_the_lowest_eV": 0.28}}], "at_the_boundary": [{"form": "interstitial, on the plane", "such_places_per_nm2": 9.43, "r²SCAN": {"nearest_site_of_the_clean_cell_A": 1.89, "guest_to_neighbours_A": {"Cu": [2.04, 2.04, 2.05, 2.05, 2.05, 2.05, 2.53, 2.53]}, "guest_Voronoi_volume_A3": 8.1, "largest_move_of_the_host_A": 0.16, "guest_Bader_charge_e": -1.14, "segregation_energy_eV": -0.69}}, {"form": "interstitial, on the plane", "such_places_per_nm2": 9.43, "r²SCAN": {"nearest_site_of_the_clean_cell_A": 1.59, "guest_to_neighbours_A": {"Cu": [1.92, 1.93, 1.93, 1.93, 1.93]}, "guest_Voronoi_volume_A3": 8.7, "largest_move_of_the_host_A": 0.34, "guest_Bader_charge_e": -1.12, "segregation_energy_eV": -0.53}}, {"form": "interstitial, 1.5 Å from the plane", "such_places_per_nm2": 18.87, "r²SCAN": {"nearest_site_of_the_clean_cell_A": 1.69, "guest_to_neighbours_A": {"Cu": [1.94, 1.95, 1.96, 1.99, 1.99, 2.06]}, "guest_Voronoi_volume_A3": 7.9, "largest_move_of_the_host_A": 0.26, "guest_Bader_charge_e": -1.16, "segregation_energy_eV": -0.19}}, {"form": "in place of Cu, 1.0 Å from the plane", "such_places_per_nm2": 18.87, "r²SCAN": {"site_without_the_guest": {"neighbours": "11 Cu at a mean 2.52 Å", "Voronoi_volume_A3": 11.8}, "guest_off_that_site_A": 0.85, "guest_to_neighbours_A": {"Cu": [1.94, 2.02, 2.02, 2.08]}, "guest_Voronoi_volume_A3": 11.1, "largest_move_of_the_host_A": 0.29, "guest_Bader_charge_e": -1.05, "segregation_energy_eV": -0.09}}, {"form": "interstitial, 1.1 Å from the plane", "such_places_per_nm2": 18.87, "r²SCAN": {"nearest_site_of_the_clean_cell_A": 1.38, "guest_to_neighbours_A": {"Cu": [1.84, 1.85, 1.91, 1.91]}, "guest_Voronoi_volume_A3": 9.5, "largest_move_of_the_host_A": 0.47, "guest_Bader_charge_e": -1.09, "segregation_energy_eV": -0.01}}, {"form": "interstitial, 0.5 Å from the plane", "such_places_per_nm2": 18.87, "r²SCAN": {"nearest_site_of_the_clean_cell_A": 1.43, "guest_to_neighbours_A": {"Cu": [1.88, 1.88, 1.88, 2.02, 2.09]}, "guest_Voronoi_volume_A3": 8.9, "largest_move_of_the_host_A": 0.45, "guest_Bader_charge_e": -1.13, "segregation_energy_eV": 0.0}}], "lowest_form": {"segregation_energy_eV": {"r²SCAN": -0.69, "PBEsol": -0.74, "RPBE": -0.58}, "agreement": "The methods agree on the sign. In r²SCAN, PBEsol and RPBE the boundary binds the guest. They span 0.16 eV, or 22% of the largest."}, "cohesion": {"method": "The cell is parted at the weakest cut that was found for the clean boundary (others may be as weak) by 13 Å of vacuum, with a dipole correction, and relaxed. The change in the work of separation is the guest's energy on the faces less that in its lowest form at the boundary (Rice and Wang's measure), so a positive one strengthens it and a negative one embrittles it. This is ideal brittle parting, with no plasticity, and it matters only as far as the guest gathers there. r²SCAN relaxed 3 of the potential's forms on the faces.", "lab_check": "This sort passed its lab check, of the sign of a guest's effect on cohesion in metals. Most of those measurements are loose, and the size of the change is unchecked.", "with_the_guest_in_its_lowest_form_on_or_just_under_either_face": {"form": "added, 0.4 Å beyond the outermost plane of a face", "r²SCAN": {"guest_to_neighbours_A": {"Cu": [1.92, 1.92, 2.06, 2.07]}, "largest_move_of_the_host_A": 0.09, "guest_Bader_charge_e": -1.07, "change_in_work_function_eV": 0.1, "segregation_energy_eV": -1.95}, "change_in_work_of_separation_eV_per_guest": {"r²SCAN": -1.25, "PBEsol": -1.33, "RPBE": -1.21}, "at_this_coverage": {"r²SCAN": {"J_m2": -0.24, "percent_of_the_clean_work": -7.0}}, "agreement": "The methods agree on the sign. In r²SCAN, PBEsol and RPBE it lowers the work of separation of the boundary. They span 0.12 eV, or 9% of the largest."}, "with_the_guest_left_where_that_cut_finds_it": "the same form"}, "structure": {"about": "The lowest form at the boundary, relaxed in r²SCAN, in Å, from the guest outwards. The boundary is normal to z.", "cell": [[5.057, -8.386, 0.0], [5.057, 8.386, 0.0], [0.0, 0.0, 24.006]], "atoms": "O 0.00 0.00 0.00; Cu -1.33 1.55 0.00; Cu 1.33 1.55 0.00; Cu -1.33 -0.91 -1.26; Cu -1.34 -0.91 1.26; Cu 1.33 -0.91 -1.26; Cu 1.33 -0.91 1.26; Cu 0.00 1.09 -2.28; Cu 0.00 1.09 2.28; Cu 0.00 -2.89 0.00; Cu 2.54 1.06 2.22; Cu -2.54 1.07 -2.22; Cu 2.54 1.06 -2.22; Cu -2.54 1.07 2.22; Cu 0.00 -1.24 -3.34; Cu 0.00 -1.24 3.35; Cu 0.00 3.36 -1.21; Cu 0.00 3.36 1.21; Cu -2.53 -2.79 0.00; Cu 2.54 -2.79 0.00; Cu -3.80 1.41 0.00; Cu -1.26 -3.15 -2.22; Cu -1.26 -3.15 2.22; Cu 1.26 -3.15 -2.22; Cu 1.26 -3.15 2.22; Cu 3.81 1.41 0.00; Cu -3.81 -0.86 -1.20; Cu -3.81 -0.86 1.20; Cu 3.81 -0.86 1.20; Cu 3.81 -0.86 -1.20; Cu -2.54 3.35 1.20; Cu 2.54 3.34 -1.20; Cu -2.54 3.34 -1.20; Cu 2.55 3.34 1.20; Cu 2.54 -1.23 -3.35; Cu 2.54 -1.23 3.35; Cu -2.54 -1.23 -3.35; Cu -2.54 -1.23 3.35; Cu 1.27 0.68 4.39; Cu 1.27 0.68 -4.39; Cu -1.27 0.68 -4.39; Cu -1.27 0.68 4.39; Cu 1.27 2.97 3.34; Cu 1.27 2.97 -3.34; Cu -1.27 2.97 -3.34; Cu -1.27 2.97 3.34; Cu 0.00 -5.07 1.21; Cu 0.00 -5.07 -1.21; Cu 0.00 5.61 0.00; Cu 0.00 -3.51 -4.40; Cu 0.00 -3.51 4.40; Cu 3.79 0.68 4.39; Cu 3.79 0.68 -4.39; Cu -1.27 5.26 -2.21; Cu -1.26 5.26 2.21; Cu 1.27 5.26 2.21; Cu 1.27 5.26 -2.21; Cu -3.80 0.68 4.39; Cu -3.80 0.68 -4.39; Cu 1.26 -1.62 -5.49; Cu 1.26 -1.61 5.49; Cu -1.27 -1.62 -5.49; Cu -1.27 -1.62 5.49; Cu -0.01 2.58 -5.48; Cu 0.00 2.58 5.48; Cu 2.53 -3.52 4.39; Cu 2.53 -3.52 -4.39; Cu -2.53 -3.52 -4.39; Cu -2.53 -3.52 4.39; Cu 1.26 -5.42 3.35; Cu -1.26 -5.42 -3.35; Cu 1.26 -5.43 -3.35; Cu -1.26 -5.43 3.35; Cu -0.01 0.29 6.54; Cu -0.01 0.29 -6.54; Cu 0.00 4.88 4.38; Cu 0.00 4.88 -4.38; Cu 2.52 2.58 5.49; Cu 2.52 2.58 -5.49; Cu -2.53 2.58 -5.49; Cu -2.53 2.58 5.49; Cu 3.79 -1.61 -5.49; Cu 3.79 -1.61 5.49; Cu -3.80 -1.61 -5.49; Cu -3.80 -1.61 5.49; Cu 2.52 0.29 6.54; Cu 2.52 0.29 -6.54; Cu -2.54 0.29 6.54; Cu -2.54 0.29 -6.54; Cu 0.00 -7.33 2.22; Cu 0.00 -7.33 -2.22; Cu 1.26 -3.90 6.54; Cu 1.26 -3.90 -6.54; Cu -1.27 -3.90 6.54; Cu -1.27 -3.90 -6.54; Cu -0.01 -2.00 7.64; Cu -0.01 -2.00 -7.64; Cu 0.00 7.16 -3.34; Cu 0.00 7.16 3.34; Cu -0.01 -5.81 -5.49; Cu 0.00 -5.81 5.49; Cu 1.25 4.49 6.54; Cu 1.25 4.49 -6.54; Cu -1.27 4.49 6.54; Cu -1.27 4.49 -6.54; Cu 1.25 2.19 7.64; Cu 1.25 2.19 -7.64; Cu -1.27 2.19 7.64; Cu -1.27 2.19 -7.64; Cu 2.52 -2.00 -7.64; Cu 2.52 -2.00 7.64; Cu -2.54 -2.00 -7.64; Cu -2.54 -2.00 7.64; Cu 1.25 -0.09 8.68; Cu 1.25 -0.09 -8.68; Cu -1.28 -0.09 8.68; Cu -1.28 -0.09 -8.68; Cu 3.78 -0.09 8.68; Cu 3.78 -0.09 -8.68; Cu -3.81 -0.09 8.68; Cu -3.80 -0.09 -8.68; Cu -0.01 4.10 -8.68; Cu -0.01 4.10 8.68; Cu -0.01 -4.28 -8.68; Cu -0.01 -4.29 8.68; Cu 1.25 -6.19 -7.64; Cu 1.26 -6.20 7.64; Cu -1.28 -6.19 -7.64; Cu -1.27 -6.20 7.64; Cu 2.51 4.10 -8.68; Cu 2.51 4.10 8.68; Cu -2.54 4.10 8.68; Cu -2.54 4.10 -8.68; Cu -0.01 6.38 7.64; Cu -0.01 6.38 -7.64; Cu -0.01 1.81 9.80; Cu -0.01 1.81 -9.80; Cu 1.25 -2.38 9.80; Cu 1.25 -2.38 -9.80; Cu -1.28 -2.38 9.80; Cu -1.28 -2.38 -9.80; Cu 2.51 1.81 9.80; Cu 2.51 1.81 -9.80; Cu -2.54 1.81 9.80; Cu -2.54 1.81 -9.80; Cu -0.01 -8.09 6.54; Cu -0.01 -8.09 -6.55; Cu -0.02 -0.47 10.81; Cu -0.02 -0.47 -10.81; Cu 2.51 -0.47 10.81; Cu 2.51 -0.47 -10.81; Cu -2.54 -0.47 10.81; Cu -2.54 -0.47 -10.81; Cu 1.25 3.72 10.81; Cu 1.25 3.72 -10.81; Cu -1.28 3.72 10.81; Cu -1.28 3.72 -10.81; Cu 1.25 6.00 9.80; Cu 1.25 6.00 -9.80; Cu -1.28 6.00 9.80; Cu -1.28 6.00 -9.80; Cu -0.01 -6.58 -9.81; Cu -0.01 -6.58 9.80; Cu 1.25 -4.66 10.81; Cu 1.25 -4.66 -10.81; Cu -1.28 -4.66 10.81; Cu -1.28 -4.66 -10.81; Cu 1.25 1.45 12.00; Cu -1.28 1.45 12.00; Cu -0.02 -2.74 12.00; Cu 2.51 -2.74 12.00; Cu -2.54 -2.74 12.00; Cu 3.78 1.45 12.00; Cu -3.81 1.45 12.00; Cu -0.02 5.64 12.00; Cu -0.02 7.92 10.81; Cu -0.02 7.92 -10.81"}, "run_times": ["relaxations with the learned potential PET-MAD, which propose the guest's sites, 3 runs (108 to 176 atoms): 90 to 317 s each on 16 vCPUs (AMD EPYC).", "r²SCAN relaxation, 4 runs (108 to 109 atoms): 102 to 119 s each on 8 vCPUs (AMD EPYC).", "r²SCAN single point, with a search for lower electronic states, in the DFT code, 8 runs (108 to 177 atoms): 39 to 98 s each on one H200.", "PBEsol stresses of the perfect crystal, for its lattice, in the DFT code (1 atoms): 4 s on 16 vCPUs (AMD EPYC).", "PBEsol single point, with a search for lower electronic states, in the DFT code, 4 runs (108 to 177 atoms): 24 to 47 s each on one H200.", "RPBE stresses of the perfect crystal, for its lattice, in the DFT code (1 atoms): 5 s on 16 vCPUs (AMD EPYC).", "RPBE single point, with a search for lower electronic states, in the DFT code, 5 runs (108 to 177 atoms): 30 to 44 s each on one H200.", "r²SCAN relaxation, 8 runs (176 to 177 atoms): 12 to 20 s each on one H200.", "r²SCAN relaxation, 6 runs (176 to 177 atoms): 11 to 17 s each on one H100.", "r²SCAN single point, with a search for lower electronic states, in the DFT code, 5 runs (176 to 177 atoms): 68 to 106 s each on one H100.", "PBEsol single point, with a search for lower electronic states, in the DFT code, 2 runs (176 to 177 atoms): 34 to 43 s each on one H100.", "RPBE single point, with a search for lower electronic states, in the DFT code (176 atoms): 41 s on one H100."]}